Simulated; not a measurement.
{"title": "Ordered monolayers of R–OH (R = phenyl) on bare rutile TiO₂(110)", "method": "Plane-wave PAW DFT in VASP 6.6.1, at 0 K with no vibrations. rev-vdW-DF2 relaxed the structures, and r²SCAN+rVV10, optB88-vdW and BEEF-vdW are single points on those. The three vdW-DFs use VASP's recommended PAW datasets at 500 eV, and r²SCAN+rVV10 harder ones at 600 eV. The single points have real-space projectors, a dipole correction and on a metal a finer mesh of k-points than the relaxations. Smearing is Gaussian, of 0.15 eV on a metal and otherwise 0.03, and energies are extrapolated to none. At each density, rigid molecules with extended chains were packed from random starts, the learned potential PET-MAD-S with D3 relaxed and varied the best of those, and DFT relaxed the lowest few. The free molecule is the lowest of up to four conformers, with its chain extended. A second search on the potential began from the lowest arrangements of the heads and their protons that it had found with ethyl tails.", "known_errors": "This kind of calculation missed our marks against measured monolayers, each of which was compared at its measured density, or else at the one with the lowest energy per molecule. For 33 layers the change of work function was off by 0.5 to 0.6 eV (69 to 87%, by the functional), mostly too negative, which is about as poor as guessing one value. Only 8 of those were measured from a clean face, and there rev-vdW-DF2 was off by 0.4 eV (56%). The tilts of 22 were off by 23° (109%), mostly too large. The thicknesses of 13 were off by 18%, and the densities of 18 by 19%, both mostly too small. The energies are unchecked. A second, harder search of 55 random layers found a packing over 0.1 eV lower for 3 of them, by up to 0.3 eV (16%). It moved their changes of work function, which depend strongly on the packing, by about 0.14 eV (12%) on average, and by up to 1.6 eV. Finer k-points moved 16 layers' energies by at most 0.02 eV (0.3% on average). The layer is a perfect crystal with at most three molecules in its cell, on a flat face. So small a cell can space the heads unevenly, which overstates a layer's crowding. A real layer has disordered chains, domains and pinholes, and may rebuild the face, as thiolates do on Cu, Ag and Au by binding adatoms. The search started from the stated form of the head, with acidic protons free to move, so another form may be lower. No barrier to forming the layer, or to its falling apart, was calculated. The energies leave out the entropy that a gas loses on binding, and any solvent, so they don't by themselves say which density forms. ", "face": {"name": "bare rutile TiO₂(110)", "made": "The slab was cut from the bulk crystal, with 3 trilayers, of which the lowest is held. Its back has split water, which stands in for the crystal below. It keeps the lattice constants of r²SCAN+rVV10, and was relaxed again in each layer's own cell.", "caveat": "Binding on this face swings with the number of layers. On the bare slab, split water is bound about 0.1 eV (8%) more strongly than the mean for six and seven layers, and NH₃ within 2% of it. The slab's highest filled level lies in its lower half, about 0.3 eV inside the upper half's gap."}, "molecule": {"formula": "C₆H₆O", "smiles": "Oc1ccccc1", "R": "phenyl"}, "equation": "R–OH → RO* + H*", "notation": "* marks what is on the face, and a negative energy is downhill from the clean face and the gas. The H* is on one of the face's anions. A tilt is from the face's normal, and the thickness runs from the clean face's highest atom to each molecule's highest, both other than H, and is averaged over the cell's molecules. The change of work function is that of the vacuum level over the face, against that under the slab. It leaves out band bending.", "layers": [{"molecules_per_nm²": 5.23, "area_per_molecule_Å²": 19.1, "molecules_in_the_cell": 2, "k_points": "3×3", "energy_of_the_equation_per_molecule_eV": {"rev-vdW-DF2": -1.09, "r²SCAN+rVV10": -1.21, "optB88-vdW": -1.3, "BEEF-vdW": -0.75}, "energy_per_area_in_rev-vdW-DF2_eV_per_nm²": -5.7, "change_of_work_function_eV": {"rev-vdW-DF2": -1.36, "r²SCAN+rVV10": -1.3, "optB88-vdW": -1.37, "BEEF-vdW": -1.29}, "tilt_of_each_tail_degrees": [11, 14], "thickness_Å": 5.5, "each_molecule's_bonds_to_the_face_Å": ["none", "O–Ti 1.80"], "packings_relaxed_with_the_potential": 355, "DFT's_other_packings_above_it_eV_per_molecule": [0.04, 0.13], "notes_on_the_results": {"doubts": ["Not every molecule has a bond to the face, going by distances.", "Protons moved as it relaxed. In each cell the molecules have given 1 to the face, where by the equation they give 2. The values are of the relaxed structure."]}}, {"molecules_per_nm²": 3.49, "area_per_molecule_Å²": 28.7, "molecules_in_the_cell": 2, "k_points": "2×3", "energy_of_the_equation_per_molecule_eV": {"rev-vdW-DF2": -1.42, "r²SCAN+rVV10": -1.57, "optB88-vdW": -1.63, "BEEF-vdW": -1.01}, "energy_per_area_in_rev-vdW-DF2_eV_per_nm²": -4.9, "change_of_work_function_eV": {"rev-vdW-DF2": -1.08, "r²SCAN+rVV10": -1.0, "optB88-vdW": -1.08, "BEEF-vdW": -0.98}, "tilt_of_each_tail_degrees": [46, 18], "thickness_Å": 4.1, "each_molecule's_bonds_to_the_face_Å": ["O–Ti 1.89", "O–Ti 1.80"], "packings_relaxed_with_the_potential": 335, "DFT's_other_packings_above_it_eV_per_molecule": [0.02, 0.15]}, {"molecules_per_nm²": 2.61, "area_per_molecule_Å²": 38.3, "molecules_in_the_cell": 1, "k_points": "3×3", "energy_of_the_equation_per_molecule_eV": {"rev-vdW-DF2": -1.47, "r²SCAN+rVV10": -1.66, "optB88-vdW": -1.68, "BEEF-vdW": -1.02}, "energy_per_area_in_rev-vdW-DF2_eV_per_nm²": -3.8, "change_of_work_function_eV": {"rev-vdW-DF2": -1.11, "r²SCAN+rVV10": -1.07, "optB88-vdW": -1.11, "BEEF-vdW": -1.03}, "tilt_of_each_tail_degrees": [55], "thickness_Å": 3.2, "each_molecule's_bonds_to_the_face_Å": ["O–Ti 1.85"], "packings_relaxed_with_the_potential": 163, "DFT's_other_packings_above_it_eV_per_molecule": [0.0, 0.08]}], "between_the_densities": {"molecules_per_nm²_with_the_lowest_energy_per_molecule": {"rev-vdW-DF2": 2.61, "r²SCAN+rVV10": 2.61, "optB88-vdW": 2.61, "BEEF-vdW": 2.61}, "one_density_is_within_0.05_eV_of_the_lowest_in_every_method": true, "energy_of_each_added_molecule_eV": {"from 2.61 to 3.49 per nm²": {"rev-vdW-DF2": -1.3, "r²SCAN+rVV10": -1.3, "optB88-vdW": -1.5, "BEEF-vdW": -1.0}, "from 3.49 to 5.23 per nm²": {"rev-vdW-DF2": -0.5, "r²SCAN+rVV10": -0.5, "optB88-vdW": -0.6, "BEEF-vdW": -0.2}}, "note": "An added molecule's energy is a small difference between two layers, which magnifies their errors several times."}, "structure_of_one_layer": {"molecules_per_nm²": 3.49, "cell_Å": [[7.142, 5.23, 0.0], [-3.83, 5.23, 0.0], [0.0, 0.0, 36.0]], "atoms_Å": ["O 3.42 10.30 1.39 held", "H -3.14 5.73 1.00 held", "O -1.92 2.62 2.00 held", "H 4.75 8.48 1.43 held", "Ti 0.00 0.00 3.27 held", "Ti -0.72 3.49 3.27 held", "O 0.44 1.90 3.27 held", "O -1.89 5.08 3.27 held", "O -1.92 2.62 4.54 held", "O -3.82 5.19 5.31", "Ti -1.89 2.58 6.56", "Ti -2.65 6.05 6.44", "O -1.45 4.49 6.57", "O 0.05 2.45 6.51", "O -3.79 5.25 7.88", "O -1.84 2.53 8.54", "Ti -3.79 5.16 9.95", "Ti -0.69 3.45 9.70", "O 0.50 1.86 9.97", "O -1.78 5.06 9.79", "O -1.96 2.71 11.15", "O -1.35 6.81 1.39 held", "H -0.76 7.48 1.00 held", "O 0.47 4.36 2.00 held", "H -0.01 5.00 1.43 held", "Ti 2.38 1.74 3.27 held", "Ti 1.66 5.23 3.27 held", "O 2.82 3.64 3.27 held", "O 0.49 6.82 3.27 held", "O 0.47 4.36 4.54 held", "O -1.41 6.95 5.29", "Ti 0.49 4.34 6.58", "Ti -0.17 7.88 6.48", "O 0.93 6.23 6.57", "O 2.43 4.20 6.52", "O -1.45 6.99 7.80", "O 0.53 4.31 8.55", "Ti -1.44 6.94 9.57", "Ti 1.74 5.23 9.96", "O 2.82 3.57 9.98", "O 0.47 6.74 9.92", "O 0.48 4.28 11.18", "O 1.03 8.56 1.39 held", "H 1.62 9.22 1.00 held", "O 2.85 6.10 2.00 held", "H 2.37 6.74 1.43 held", "Ti 4.76 3.49 3.27 held", "Ti 4.04 6.97 3.27 held", "O 5.20 5.38 3.27 held", "O 2.87 8.56 3.27 held", "O 2.85 6.10 4.54 held", "O 0.99 8.71 5.32", "Ti 2.86 6.08 6.60", "Ti 2.14 9.57 6.76", "O 3.32 7.98 6.60", "O 4.80 5.93 6.55", "O 0.92 8.70 7.90", "O 2.87 6.04 8.57", "Ti 0.95 8.64 10.10", "Ti 4.03 6.88 9.91", "O 5.25 5.37 9.95", "O 2.91 8.52 9.84", "O 2.88 6.08 11.11", "O -3.50 5.08 11.82", "C -3.01 5.94 12.75", "C -3.86 6.88 13.35", "C -3.36 7.76 14.31", "C -2.01 7.71 14.69", "C -1.16 6.78 14.08", "C -1.65 5.89 13.11", "H -4.91 6.90 13.05", "H -4.03 8.48 14.78", "H -1.62 8.39 15.44", "H -0.11 6.74 14.35", "H -0.98 5.18 12.62", "O 1.03 8.66 11.90", "C 1.33 8.94 13.17", "C 2.40 8.28 13.80", "C 2.72 8.59 15.12", "C 1.97 9.54 15.83", "C 0.90 10.18 15.20", "C 0.57 9.89 13.88", "H 2.97 7.54 13.22", "H 3.57 8.10 15.60", "H 2.23 9.78 16.86", "H 0.30 10.91 15.75", "H -0.26 10.38 13.36", "H 0.80 3.63 11.85", "H -2.43 3.43 11.63"]}, "run_times": ["rev-vdW-DF2 relaxation of a molecule in VASP, with the learned potential PET-MAD-S choosing the steps (13 atoms): 161 s on 32 vCPUs (AMD EPYC).", "single points of a molecule in VASP, in rev-vdW-DF2, optB88-vdW, BEEF-vdW (13 atoms): 359 s on 32 vCPUs (AMD EPYC).", "single points of a molecule in VASP, in r²SCAN+rVV10 (13 atoms): 249 s on 32 vCPUs (AMD EPYC).", "search over packings with the learned potential PET-MAD-S and D3, 12 runs (60 to 89 atoms): 406 to 1,114 s each on 32 vCPUs (AMD EPYC, Intel Xeon).", "rev-vdW-DF2 relaxation in VASP, with the learned potential PET-MAD-S choosing the steps, 12 runs (55 to 89 atoms): 418 to 1,190 s each on 32 vCPUs (AMD EPYC, Intel Xeon).", "rev-vdW-DF2 relaxation in VASP, with the learned potential PET-MAD-S choosing the steps, 4 runs (42 atoms): 672 to 1,037 s each on 16 vCPUs (AMD EPYC, Intel Xeon).", "single points in VASP, in rev-vdW-DF2, optB88-vdW, BEEF-vdW, 4 runs (55 to 89 atoms): 343 to 807 s each on 32 vCPUs (AMD EPYC, Intel Xeon).", "single points in VASP, in r²SCAN+rVV10, 5 runs (42 to 89 atoms): 685 to 1,069 s each on 32 vCPUs (AMD EPYC).", "single points in VASP, in rev-vdW-DF2, with spin, 3 runs (55 to 89 atoms): 274 to 540 s each on 32 vCPUs (AMD EPYC).", "single points in VASP, in rev-vdW-DF2, optB88-vdW, BEEF-vdW (42 atoms): 570 s on 16 vCPUs (AMD EPYC).", "search over packings with the learned potential PET-MAD-S and D3, 6 runs (51 to 55 atoms): 179 to 340 s each on 16 vCPUs (AMD EPYC, Intel Xeon)."]}